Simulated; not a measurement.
{"reaction": "Rh(MeCp) + NH3 → RhH(MeCp)(NH2)", "what": "Oxidative addition in the gas: the metal inserts into the N–H bond of NH3.", "abbreviations": {"MeCp": "methylcyclopentadienyl, C6H7"}, "about": "One reaction of two uncharged molecules in the gas. The first is a precursor for atomic layer or chemical vapour deposition, a fragment of one or the product of its earlier exchanges, and the other a co-reactant, etchant, by-product or radical that it may meet. Such reactions run where doses overlap, and are only analogues of those on a surface. The reaction was listed by rule, so the same pair may react faster in another way, and its molecules may never have been made. Each is taken as a monomer, though some, such as BH3 and many of Al's, dimerise. Formulas show which atoms are joined, and no multiple bonds.", "method": {"program": "PySCF 2.15.1, in Gaussian basis sets with density fitting. Elements beyond Kr have scalar-relativistic core potentials, and lighter ones no relativity.", "search": "The learned potential OrbMol-v2 searched each molecule's shapes, conformers and spins. It sought the path from random guesses with the bonds half made, and by drawing the free molecules together, and followed each saddle down on both sides. Isomers of one complex are taken to interconvert freely.", "structures": "The lowest few forms of each molecule and the lowest path's saddles were relaxed in ωB97X-D3(BJ), in def2-TZVP with def2-SVP on C and H. So were that path's intermediates, and the reactants' complex and the deepest one where the potential binds them by over 34 kJ/mol, in one whole spin. That functional also gave the harmonic vibrations (by finite differences), the dipoles, the Mayer bond orders and the Hirshfeld charges, whose free atoms are spherical, spin-restricted Hartree–Fock ones.", "energies": "Single points on those structures in def2-TZVPD, with no counterpoise correction. ωB97M-V is the main method, and each molecule has the spin that is lowest in it. Open shells are unrestricted, and so is a singlet saddle, pair's complex or molecule with a partly filled d shell, where ωB97X-D3(BJ) finds that lower. Those states were tested for stability only in that functional, from which the others start. The d⁰ molecules of Cr, Ru and Os were tested too, unless a doubt says otherwise, but are taken as open shells only where all four functionals prefer that by 8 kJ/mol or more, since exact exchange favours it. Other singlet molecules are restricted and untested. r²SCAN has no exact exchange, and usually puts barriers too low. Spin–orbit coupling is left out, but for the levels of free O, OH and halogen atoms, which are from separate first-order PBE0 runs in our DFT code.", "CCSD(T)": "On restricted Hartree–Fock orbitals with a frozen core, in def2-TZVPP, plus MP2's change on going to def2-QZVPP. It isn't extrapolated to a complete basis. Transition metals' outer s and p shells, and the d shells of Ga to Br and In to I, are correlated in these valence bases with no counterpoise correction, which overbinds their saddles and complexes (by up to 26 kJ/mol, or 39%, in a few tests in MP2).", "thermal_terms": "Ideal gases at 1 bar, of rigid rotors with unscaled harmonic vibrations, each in one conformer. The entropy of modes under about 100 cm⁻¹ is damped by Grimme's formula. All the methods share these terms.", "rates": "Transition-state theory from the free reactants over each saddle, with Eckart's tunnelling. That is in series with their meeting, as hard spheres 5 Å across, and with the products' parting, by detailed balance with such a meeting (or for a single product, with its falling apart at kT/h). They're forward rates, in the limit of high pressure, with any complex in a steady state. An error of 10 kJ/mol changes one eightfold at 300 °C. The shared entropies' error can be tenfold too, and isn't in the spread."}, "known_errors": ["Against measurements on small molecules, ωB97M-V missed three of our five marks. Its reaction enthalpies are off by 7 kJ/mol on average (8%) in 27 cases with no transition metal, which passed, and by 20 (24%) in 14 with one, which missed. Its 16 rates of abstraction are off threefold on average, which passed. Its 12 other rates are off twentyfold, and their changes between like cases by 106%, which missed. The worst are its only two of transition metals: Ti(NMe2)4 with NH3 is ten million times too slow, for no known reason, and Fe(CO)4 with H2, which changes spin, 20,000 times too fast. Its 20 activation energies are off by 7 kJ/mol (42%), which missed. In that order CCSD(T), which lacks that Ti case, is off by 6%, 16%, elevenfold, eightfold and 21%. Four more cases have no calculated rate. Nearly all the rates are of silanes and germanes, and none is of Mo, W, Ru, Rh or Ir, nor of an exchange between centres, a silylation, an addition to an oxo or a transfer of O.", "In 47 random cases with a rate, most of them small, a separate search from other random starts gave one over ten times higher in 1 (2%), by 300,000 times, and over ten times lower in 2.", "DFT refines only the potential's lowest saddle for a stage, unless that fails. "], "molecules": {"Rh(MeCp)": {"spin": "triplet", "other_spins_over_it_kJ_mol": {"singlet, as one determinant that mixes spins (⟨S²⟩ is 1.00 in ωB97M-V), so the pure spin's gap can be twice this": {"ωB97M-V": 26.9, "PW6B95-D3(BJ)": 24.5, "PBE0-D3(BJ)": 25.5, "r²SCAN-D4": 23.5}}, "charges_e": ["Rh +0.23"], "dipole_D": 1.52, "symmetry_number": 1}, "NH3": {"spin": "singlet", "reacting_bonds": ["N–H 1.01 Å, order 1.00"], "charges_e": ["N -0.33"], "dipole_D": 1.7, "symmetry_number": 3}, "RhH(MeCp)(NH2)": {"spin": "singlet", "reacting_bonds": ["Rh–N 1.88 Å, order 1.01", "Rh–H 1.57 Å, order 0.89"], "charges_e": ["Rh +0.29"], "dipole_D": 2.43, "symmetry_number": 1}}, "the_parted_bond_in_the_product": "N–H 2.32 Å, order 0.06", "reaction_enthalpy_at_298_K_kJ_mol": {"ωB97M-V": -109.2, "PW6B95-D3(BJ)": -115.7, "PBE0-D3(BJ)": -125.3, "r²SCAN-D4": -173.4, "CCSD(T)": -154.2, "range": "64.2 kJ/mol, 47% of their mean size", "signs": "agree"}, "of_which_zero_point_kJ_mol": 5.0, "reaction_entropy_at_298_K_J_mol_K": -163.2, "ωB97M-V_reaction_free_energy_at_1_bar_kJ_mol": {"100 °C": -48.0, "200 °C": -31.5, "300 °C": -15.1, "400 °C": 1.1}, "paths": [{"whole_spin": "singlet", "tries": 176, "path": "The lowest found. A lower one may exist.", "stages": [{"saddle_between": "the reactants' complex and the product, by descents in DFT", "imaginary_mode_cm-1": "1164i", "enthalpy_over_the_free_reactants_at_298_K_kJ_mol": {"ωB97M-V": 25.7, "PW6B95-D3(BJ)": 21.9, "PBE0-D3(BJ)": 12.8, "r²SCAN-D4": -19.3, "CCSD(T)": -10.9, "range": "45.0 kJ/mol, 248% of their mean size", "signs": "differ"}, "of_which_zero_point_kJ_mol": -2.3, "entropy_at_298_K_J_mol_K": -155.3, "parting": ["N–H 1.38 Å, order 0.46"], "forming": ["Rh–N 2.03 Å, order 0.52", "Rh–H 1.61 Å, order 0.54"], "charge_on_the_first_reactants_atoms_e": 0.09, "structure_Å": "Rh 0.00 0.00 0.00; C -0.99 3.35 0.49; H -1.75 2.87 1.12; H -0.26 3.85 1.15; H -1.50 4.12 -0.11; C -0.30 2.36 -0.40; C -1.00 1.36 -1.24; H -2.08 1.33 -1.38; C -0.02 0.68 -2.05; H -0.22 -0.02 -2.86; C 1.23 1.02 -1.49; H 2.20 0.64 -1.82; C 1.05 2.14 -0.56; H 1.85 2.64 -0.02; N -0.97 -0.74 1.62; H -1.68 -0.14 2.03; H -1.21 -1.69 1.85; H -1.18 -1.05 0.30"}]}, {"whole_spin": "triplet", "tries": 176, "path": "The lowest found. A lower one may exist.", "stages": [{"saddle_between": "the reactants' complex and the product, by descents on the potential, whose saddle is like this one", "imaginary_mode_cm-1": "1088i", "enthalpy_over_the_free_reactants_at_298_K_kJ_mol": {"ωB97M-V": 23.8, "PW6B95-D3(BJ)": 16.9, "PBE0-D3(BJ)": 3.4, "r²SCAN-D4": -35.4, "range": "59.2 kJ/mol, 298% of their mean size", "signs": "differ"}, "of_which_zero_point_kJ_mol": -5.7, "entropy_at_298_K_J_mol_K": -142.5, "parting": ["N–H 1.55 Å, order 0.40"], "forming": ["Rh–N 2.00 Å, order 0.65", "Rh–H 1.60 Å, order 0.59"], "charge_on_the_first_reactants_atoms_e": 0.07, "spin_on_them": 1.66, "structure_Å": "Rh 0.00 0.00 0.00; C -2.70 1.59 1.30; H -3.77 1.81 1.15; H -2.18 2.54 1.45; H -2.61 1.00 2.23; C -2.14 0.84 0.13; C -1.56 1.40 -1.04; H -1.41 2.47 -1.22; C -1.23 0.34 -1.94; H -0.77 0.46 -2.92; C -1.60 -0.89 -1.33; H -1.49 -1.88 -1.77; C -2.14 -0.59 -0.04; H -2.56 -1.31 0.67; N 1.73 0.65 0.76; H 0.43 0.26 1.52; H 1.86 1.57 1.16; H 2.37 0.01 1.22"}], "lowest_complexes_found": [{"what": "the reactants' complex", "enthalpy_over_the_free_reactants_at_298_K_kJ_mol": {"ωB97M-V": -100.1, "PW6B95-D3(BJ)": -97.3, "PBE0-D3(BJ)": -105.5, "r²SCAN-D4": -119.9, "range": "22.6 kJ/mol, 21% of their mean size", "signs": "agree"}, "entropy_at_298_K_J_mol_K": -127.1, "parting": ["N–H 1.01 Å, order 0.98"], "forming": ["Rh–N 2.19 Å, order 0.34", "Rh–H 2.70 Å, order 0.00"], "charge_on_the_first_reactants_atoms_e": -0.2, "spin_on_them": 1.94}]}], "rates": {"whole_spin": "triplet", "°C": [100, 200, 300, 400], "log10_rate_constant_cm3_per_molecule_and_s": {"ωB97M-V": [-16.9, -16.2, -15.6, -15.2], "PW6B95-D3(BJ)": [-15.9, -15.4, -15.0, -14.7], "PBE0-D3(BJ)": [-14.2, -14.0, -13.8, -13.7], "r²SCAN-D4": [-9.4, -9.9, -10.4, -10.7], "range": [7.5, 6.3, 5.2, 4.5]}, "ωB97M-V_log10_chance_per_collision": [-7.6, -7.0, -6.5, -6.1], "ωB97M-V_limited_at_300_°C_by": "a saddle", "ωB97M-V_tunnelling_factor_at_the_highest_saddle": [2.2, 1.6, 1.4, 1.3]}, "doubts": ["A single product has to lose its energy in collisions, so at a reactor's low pressure the rate can be far lower, or the product may fall apart in another way.", "Some of these results are doubtful; see the notes after them."], "notes_on_the_results": {"doubts": ["The rate is the triplet path's, which the products in their lowest spins can reach only by a change of spin. That crossing wasn't calculated, and can make it far slower, unless they can first form in that spin at little cost."]}, "run_times": ["search over shapes, conformers and spins, with the learned potential OrbMol-v2, 3 runs (4 to 18 atoms): 12 to 92 s each on 4 vCPUs (AMD EPYC, Intel Xeon).", "ωB97X-D3(BJ) relaxations and vibrations, and single points in four functionals, in PySCF (14 atoms): 1,414 s on 8 vCPUs (AMD EPYC).", "ωB97X-D3(BJ) relaxations and vibrations, and single points in four functionals, in PySCF (4 atoms): 16 s on 4 vCPUs (AMD EPYC).", "ωB97X-D3(BJ) relaxations and vibrations, and single points in four functionals, in PySCF (18 atoms): 1,663 s on 16 vCPUs (AMD EPYC).", "search for a reaction's path, with the learned potential OrbMol-v2, 4 runs (18 atoms): 298 to 535 s each on 16 vCPUs (AMD EPYC, Intel Xeon).", "ωB97X-D3(BJ) saddle search and vibrations, and single points in four functionals, in PySCF, 2 runs (18 atoms): 1,442 to 2,080 s each on 8 vCPUs (AMD EPYC).", "CCSD(T) in a triple-zeta basis, and MP2 in that and a quadruple-zeta one, in PySCF, 3 runs (14 to 18 atoms): 4,155 to 9,643 s each on 32 vCPUs (AMD EPYC).", "ωB97X-D3(BJ) relaxation of a complex, its vibrations, and single points in four functionals, in PySCF (18 atoms): 1,488 s on 8 vCPUs (AMD EPYC).", "CCSD(T) in a triple-zeta basis, and MP2 in that and a quadruple-zeta one, in PySCF (4 atoms): 8 s on 4 vCPUs (AMD EPYC)."]}